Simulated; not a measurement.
{"reaction": "HfF4 + HCOOH → Hf(HCOO)F3 + HF", "what": "Protolysis in the gas: the HCOO of HCOOH takes the place of F on Hf, and that leaves with its H.", "abbreviations": {"HCOO": "formate"}, "about": "One reaction of two uncharged molecules in the gas. The first is a precursor for atomic layer or chemical vapour deposition, a fragment of one or the product of its earlier exchanges, and the other a co-reactant, etchant, by-product or radical that it may meet. Such reactions run where doses overlap, and are only analogues of those on a surface. The reaction was listed by rule, so the same pair may react faster in another way, and its molecules may never have been made. Each is taken as a monomer, though some, such as BH3 and many of Al's, dimerise. Formulas show which atoms are joined, and no multiple bonds.", "method": {"program": "PySCF 2.15.1, in Gaussian basis sets with density fitting. Elements beyond Kr have scalar-relativistic core potentials, and lighter ones no relativity.", "search": "The learned potential OrbMol-v2 searched each molecule's shapes, conformers and spins. It sought the path from random guesses with the bonds half made, and by drawing the free molecules together, and followed each saddle down on both sides. Isomers of one complex are taken to interconvert freely.", "structures": "The lowest few forms of each molecule and the lowest path's saddles were relaxed in ωB97X-D3(BJ), in def2-TZVP with def2-SVP on C and H. So were that path's intermediates, and the reactants' complex and the deepest one where the potential binds them by over 34 kJ/mol, in one whole spin. That functional also gave the harmonic vibrations (by finite differences), the dipoles, the Mayer bond orders and the Hirshfeld charges, whose free atoms are spherical, spin-restricted Hartree–Fock ones.", "energies": "Single points on those structures in def2-TZVPD, with no counterpoise correction. ωB97M-V is the main method, and each molecule has the spin that is lowest in it. Open shells are unrestricted, and so is a singlet saddle, pair's complex or molecule with a partly filled d shell, where ωB97X-D3(BJ) finds that lower. Those states were tested for stability only in that functional, from which the others start. The d⁰ molecules of Cr, Ru and Os were tested too, unless a doubt says otherwise, but are taken as open shells only where all four functionals prefer that by 8 kJ/mol or more, since exact exchange favours it. Other singlet molecules are restricted and untested. r²SCAN has no exact exchange, and usually puts barriers too low. Spin–orbit coupling is left out, but for the levels of free O, OH and halogen atoms, which are from separate first-order PBE0 runs in our DFT code.", "CCSD(T)": "On restricted Hartree–Fock orbitals with a frozen core, in def2-TZVPP, plus MP2's change on going to def2-QZVPP. It isn't extrapolated to a complete basis. Transition metals' outer s and p shells, and the d shells of Ga to Br and In to I, are correlated in these valence bases with no counterpoise correction, which overbinds their saddles and complexes (by up to 26 kJ/mol, or 39%, in a few tests in MP2).", "thermal_terms": "Ideal gases at 1 bar, of rigid rotors with unscaled harmonic vibrations, each in one conformer. The entropy of modes under about 100 cm⁻¹ is damped by Grimme's formula. All the methods share these terms.", "rates": "Transition-state theory from the free reactants over each saddle, with Eckart's tunnelling. That is in series with their meeting, as hard spheres 5 Å across, and with the products' parting, by detailed balance with such a meeting (or for a single product, with its falling apart at kT/h). They're forward rates, in the limit of high pressure, with any complex in a steady state. An error of 10 kJ/mol changes one eightfold at 300 °C. The shared entropies' error can be tenfold too, and isn't in the spread."}, "known_errors": ["Against measurements on small molecules, ωB97M-V missed three of our five marks. Its reaction enthalpies are off by 7 kJ/mol on average (8%) in 27 cases with no transition metal, which passed, and by 20 (24%) in 14 with one, which missed. Its 16 rates of abstraction are off threefold on average, which passed. Its 12 other rates are off twentyfold, and their changes between like cases by 106%, which missed. The worst are its only two of transition metals: Ti(NMe2)4 with NH3 is ten million times too slow, for no known reason, and Fe(CO)4 with H2, which changes spin, 20,000 times too fast. Its 20 activation energies are off by 7 kJ/mol (42%), which missed. In that order CCSD(T), which lacks that Ti case, is off by 6%, 16%, elevenfold, eightfold and 21%. Four more cases have no calculated rate. Nearly all the rates are of silanes and germanes, and none is of Mo, W, Ru, Rh or Ir, nor of an exchange between centres, a silylation, an addition to an oxo or a transfer of O.", "In 47 random cases with a rate, most of them small, a separate search from other random starts gave one over ten times higher in 1 (2%), by 300,000 times, and over ten times lower in 2.", "DFT refines only the potential's lowest saddle for a stage, unless that fails. "], "molecules": {"HfF4": {"spin": "singlet", "reacting_bonds": ["Hf–F 1.90 Å, order 0.98"], "charges_e": ["Hf +1.07"], "dipole_D": 0.01, "symmetry_number": 12}, "HCOOH": {"spin": "singlet", "reacting_bonds": ["H–O 0.97 Å, order 0.95"], "dipole_D": 1.52, "symmetry_number": 1}, "Hf(HCOO)F3": {"spin": "singlet", "reacting_bonds": ["Hf–O 2.18 Å, order 0.57; summed over that group's 2 donor atoms, 1.04"], "charges_e": ["Hf +0.96"], "dipole_D": 3.17, "symmetry_number": 1}, "HF": {"spin": "singlet", "reacting_bonds": ["H–F 0.93 Å, order 0.97"], "dipole_D": 1.9, "symmetry_number": 1}}, "reaction_enthalpy_at_298_K_kJ_mol": {"ωB97M-V": 9.1, "PW6B95-D3(BJ)": 11.5, "PBE0-D3(BJ)": 12.8, "r²SCAN-D4": 13.5, "CCSD(T)": 0.8, "range": "12.7 kJ/mol, 133% of their mean size", "signs": "too near zero to tell"}, "of_which_zero_point_kJ_mol": -6.9, "reaction_entropy_at_298_K_J_mol_K": -10.3, "ωB97M-V_reaction_free_energy_at_1_bar_kJ_mol": {"100 °C": 13.3, "200 °C": 14.7, "300 °C": 16.0, "400 °C": 17.3}, "paths": [{"whole_spin": "singlet", "tries": 192, "path": "The lowest found. A lower one may exist.", "stages": [{"saddle_between": "the reactants' complex and the products' complex, by descents in DFT", "imaginary_mode_cm-1": "145i", "enthalpy_over_the_free_reactants_at_298_K_kJ_mol": {"ωB97M-V": -19.5, "PW6B95-D3(BJ)": -13.2, "PBE0-D3(BJ)": -13.7, "r²SCAN-D4": -22.6, "CCSD(T)": -22.9, "range": "9.7 kJ/mol, 53% of their mean size", "signs": "agree"}, "of_which_zero_point_kJ_mol": 0.4, "entropy_at_298_K_J_mol_K": -158.8, "parting": ["Hf–F 2.31 Å, order 0.31", "H–O 1.52 Å, order 0.16"], "forming": ["Hf–O 2.16 Å, order 0.57; summed over that group's 2 donor atoms, 0.75", "H–F 0.99 Å, order 0.77"], "charge_on_the_first_reactants_atoms_e": -0.02, "structure_Å": "Hf 0.00 0.00 0.00; F 0.44 0.95 1.59; F -0.83 -0.77 -2.01; F -1.38 -1.11 0.70; F 1.56 -1.02 -0.34; O 0.07 1.85 -1.12; C -1.13 2.09 -1.44; H -1.39 3.09 -1.82; O -2.03 1.21 -1.31; H -1.55 -0.09 -1.94"}], "lowest_complexes_found": [{"what": "the reactants' complex", "enthalpy_over_the_free_reactants_at_298_K_kJ_mol": {"ωB97M-V": -97.9, "PW6B95-D3(BJ)": -91.9, "PBE0-D3(BJ)": -92.7, "r²SCAN-D4": -98.2, "range": "6.3 kJ/mol, 7% of their mean size", "signs": "agree"}, "entropy_at_298_K_J_mol_K": -152.7, "parting": ["Hf–F 1.99 Å, order 0.73", "H–O 1.00 Å, order 0.88"], "forming": ["Hf–O 2.30 Å, order 0.33", "H–F 1.63 Å, order 0.11"], "charge_on_the_first_reactants_atoms_e": -0.18}]}], "rates": {"°C": [100, 200, 300, 400], "log10_rate_constant_cm3_per_molecule_and_s": {"ωB97M-V": [-12.1, -12.5, -12.7, -12.9], "PW6B95-D3(BJ)": [-12.9, -13.2, -13.3, -13.3], "PBE0-D3(BJ)": [-12.9, -13.1, -13.2, -13.3], "r²SCAN-D4": [-12.0, -12.2, -12.4, -12.6], "CCSD(T)": [-11.6, -12.1, -12.4, -12.6], "range": [1.3, 1.1, 0.9, 0.7]}, "ωB97M-V_log10_chance_per_collision": [-2.6, -3.1, -3.4, -3.5], "ωB97M-V_limited_at_300_°C_by": "a saddle", "ωB97M-V_tunnelling_factor_at_the_highest_saddle": [1.0, 1.0, 1.0, 1.0]}, "doubts": ["Some of these results are doubtful; see the notes after them."], "notes_on_the_results": {"doubts": ["Its highest saddle lies below the free reactants in electronic energy, where transition-state theory overstates the rate. No barrier was sought on the way into the complex before it."]}, "run_times": ["search over shapes, conformers and spins, with the learned potential OrbMol-v2, 4 runs (2 to 8 atoms): 12 to 22 s each on 4 vCPUs (AMD EPYC, Intel Xeon).", "ωB97X-D3(BJ) relaxations and vibrations, and single points in four functionals, in PySCF, 2 runs (5 to 8 atoms): 80 to 293 s each on 8 vCPUs (AMD EPYC, Intel Xeon).", "ωB97X-D3(BJ) relaxations and vibrations, and single points in four functionals, in PySCF, 2 runs (2 to 5 atoms): 10 to 63 s each on 4 vCPUs (AMD EPYC).", "search for a reaction's path, with the learned potential OrbMol-v2, 2 runs (10 atoms): 280 to 432 s each on 16 vCPUs (AMD EPYC).", "ωB97X-D3(BJ) saddle search and vibrations, and single points in four functionals, in PySCF (10 atoms): 1,475 s on 8 vCPUs (AMD EPYC).", "ωB97X-D3(BJ) relaxation of a complex, its vibrations, and single points in four functionals, in PySCF (10 atoms): 547 s on 8 vCPUs (AMD EPYC).", "CCSD(T) in a triple-zeta basis, and MP2 in that and a quadruple-zeta one, in PySCF, 2 runs (8 to 10 atoms): 906 to 1,520 s each on 16 vCPUs (AMD EPYC).", "CCSD(T) in a triple-zeta basis, and MP2 in that and a quadruple-zeta one, in PySCF (5 atoms): 209 s on 8 vCPUs (AMD EPYC).", "CCSD(T) in a triple-zeta basis, and MP2 in that and a quadruple-zeta one, in PySCF, 2 runs (2 to 5 atoms): 4 to 26 s each on 4 vCPUs (AMD EPYC)."]}